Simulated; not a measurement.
{"material": "Pm-3m CoAl(110) on F-43m TiCoSb(110)", "family": "metals on semiconductors and insulators", "design": {"substrate": "TiCoSb", "film": "CoAl", "fit": 1}, "method": "One abrupt interface between two stoichiometric slabs in vacuum, at 0 K, with the film strained to the substrate. Indices are on the axes of each space group's standard setting. Each crystal was relaxed beforehand in r²SCAN+rVV10 in VASP. The learned potential PET-MAD ranked its faces and endings, and with D3 chose the arrangement, and but for magnetic metals and some other magnets set the film's thinning and inner displacements and each slab's far face, which DFT holds as they are. r²SCAN+rVV10 in our DFT code (PAW, 480 eV, dipole correction) relaxed up to 6 Å on each side of the interface, and the same atoms of each slab alone, for up to three pairs of endings. The values are those of the pair with the highest work of separation less the cost of its two cuts, which is the potential's less what the bare slabs gain in DFT. Band edges are those of the unstrained bulk crystals in HSE06, plus any spin–orbit shift from r²SCAN in VASP, lined up by the atoms' potentials in each slab's middle, and followed to the interface along any field there.", "check_against_measurements": {"summary": "The barriers were compared with published measurements on 249 pairs, whatever face was measured and with a pair's two barriers related by its measured gap, and were 0.45 eV off for electrons and 0.53 for holes (root mean square), with the largest misses on wide gaps. Their differences between two substrates under one metal beat predicting none, though for electrons only narrowly without the gaps of over 5 eV, but those between two metals on one substrate didn't: they were 0.44 eV off against 0.38, though 70% of those measured at 0.2 eV or more had the right sign. The works were compared with those of 62 pairs, mostly from liquid drops on ceramics or glass and then raised by 28% (the median by which the solid metals' calculated surface energies exceed their liquids' measured surface tensions), and were 0.76 J/m² too high on average, most of all on nitrides, SiC and diamond, and their differences were worse than predicting none (1.04 against 0.54 J/m²). The dipole is unchecked. Where two metals' barriers were calculated to differ by 0.65 eV or more, the measured difference was typically a third of that, so a ranking of metals is the calculation's, and may not hold in real contacts. The 25 electron barriers that were calculated at 0.6 eV or less, with 1.5 eV or more for holes, were 0.5 eV too low on average. About a fifth of the library was added after this comparison: most of its magnets, ordered alloys and semimetals, every crystal of over 24 atoms, and those with Pr, Nd or a noble gas. Eleven electron barriers with those metals, seven of them Cr's, were then 0.77 eV off, or 0.43 without Cr on BN, which was 2.2 eV too low. Three more were stopped unfinished.", "properties": {"electron barrier": {"bar": "missed, with an error in a change of substrate of 0.63 eV, against a bar of 0.40 and 1.31 for predicting no change", "least_change_taken_as_resolved": "0.65 eV"}, "hole barrier": {"bar": "missed, with an error in a change of substrate of 0.80 eV, against a bar of 0.40 and 1.71 for predicting no change", "least_change_taken_as_resolved": "0.8 eV"}}, "failed": {"a barrier's change between two metals on one substrate": "an error of 0.44 eV, against a bar of 0.40 and 0.38 for predicting no change", "work of separation": "an error in a change of 1.04 J/m², against a bar of 0.45 and 0.54 for predicting no change"}}, "known_limit": "Against measurements of liquid metals on crystals with a gap, this method's works of separation did worse than predicting no change. They are those of ideal, clean faces, and can be many times the measured ones, above all on diamond, SiC and nitrides. Our DFT code often warns that a k-mesh, which is shifted off Γ, lacks the crystal's symmetry. For 107 bulk crystals with that warning, the HSE06 gaps were within 0.1 eV of VASP's. Its effect on the slabs is untested.", "warnings": ["Nothing tests how far the two crystals would react in time, or whether this interface could be grown. Other faces, endings or oxygen contents can give very different values."], "caution": "Some of these results are doubtful; see the notes after them.", "substrate": {"formula": "TiCoSb", "space_group": "F-43m", "lattice_lengths_A": [5.84, 5.84, 5.84], "face": "(110)", "cells_in_the_ending": 1, "outer_planes_before_relaxing": "TiCoSb, TiCoSb at 2.1 Å", "on_the_relaxed_bare_face": "each element's outermost atom lies at a depth of 0.0 Å for Sb, 0.4 Å for Ti and 0.4 Å for Co", "hse06_gap_eV": 1.4, "r2scan_rvv10_gap_without_spin_orbit_coupling_eV": 1.21, "spin_orbit_coupling_included": true, "bare_ionisation_energy_eV": 4.84, "bare_electron_affinity_eV": 3.44}, "film": {"formula": "CoAl", "space_group": "Pm-3m", "lattice_lengths_A": [2.817, 2.817, 2.817], "face": "(110)", "cells_in_the_ending": 1, "outer_planes_before_relaxing": "CoAl, CoAl at 2.0 Å", "on_the_relaxed_bare_face": "each element's outermost atom lies at a depth of 0.0 Å for Al and 0.1 Å for Co", "note": "The lattice lengths are the unstrained crystal's, and the bare levels the strained film's.", "bare_work_function_eV": 4.95}, "fit": "2 cells of CoAl(110) on 1 of TiCoSb(110), with [1-10] along [1-10], in 24.1 Å² and 57 atoms; the film is strained by +3.7% and +3.7% in the plane and −1.3% along its normal", "values": {"electron_barrier_eV": 0.43, "hole_barrier_eV": 0.97, "work_of_separation_J_per_m2": 4.19, "shortest_distance_across_A": 2.44, "interface_dipole_eV": 1.08}, "standard_errors": {}, "definitions": {"electron_barrier_eV": "The substrate's conduction edge less the Fermi level.", "hole_barrier_eV": "The Fermi level less the substrate's valence edge.", "work_of_separation_J_per_m2": "The energy to part the interface into two relaxed slabs, with the film still strained.", "shortest_distance_across_A": "The shortest distance between an atom of the substrate and one of the film.", "interface_dipole_eV": "How far joining raises the film's levels against the substrate's, from where a common vacuum level puts them."}, "search": ["the learned potential PET-MAD, with D3's dispersion, relaxed 32 placings, and has a work of separation of 4.26 J/m² for this one", "TiCoSb ends, before relaxing and in one cell of its face, in TiCoSb, TiCoSb at 2.1 Å", "CoAl ends, before relaxing and in one cell of its face, in CoAl, CoAl at 2.0 Å"], "other_endings": [], "bonding": "shortest distance across 2.44 Å (Al–Co, the film's atom first); contacts within 1.17 times their covalent radii and 0.7 Å of both atoms' shortest: Al–Co 8.3 per nm² at 2.44–2.47 Å, Co–Ti 8.3 per nm² at 2.50–2.51 Å, Co–Sb 8.3 per nm² at 2.55–2.61 Å, Co–Co 8.3 per nm² at 2.85 Å, Al–Ti 8.3 per nm² at 2.86–2.87 Å, Al–Sb 8.3 per nm² at 2.95 Å", "structure": {"cell_A": [[4.129, 0.0, 0.0], [0.0, 5.84, 0.0], [0.0, 0.0, 46.08]], "symbols": "Ti Co Sb Ti Co Sb Ti Co Sb Ti Co Sb Ti Co Sb Ti Co Sb Ti Co Sb Ti Co Sb Ti Co Sb Ti Co Sb Ti Co Sb Co Al Co Al Co Al Co Al Co Al Co Al Co Al Co Al Co Al Co Al Co Al Co Al", "substrate_atoms": 33, "positions_from_the_learned_potential_A": [[4.13, 5.75, 7.04], [2.06, 4.3, 7.07], [4.13, 2.81, 6.72], [2.07, 2.92, 8.88], [4.13, 1.41, 8.95], [2.06, 5.84, 9.0], [0.0, 5.83, 11.03], [2.06, 4.37, 11.04], [4.13, 2.91, 10.99], [2.06, 2.92, 13.06], [0.0, 1.46, 13.06], [2.06, 0.0, 13.06], [0.0, 0.0, 15.13], [2.06, 4.38, 15.13], [0.0, 2.92, 15.13], [2.06, 2.92, 17.19], [0.0, 1.46, 17.19], [2.06, 0.0, 17.19], [0.0, 0.0, 19.26], [2.06, 4.38, 19.26], [0.0, 2.92, 19.26], [2.06, 2.92, 21.32], [0.0, 1.46, 21.32], [2.06, 0.0, 21.32], [0.0, 0.01, 23.38], [2.06, 4.38, 23.39], [0.0, 2.93, 23.36], [2.07, 2.92, 25.39], [4.13, 1.47, 25.39], [2.06, 5.84, 25.45], [0.0, 0.05, 27.47], [2.07, 4.43, 27.58], [0.0, 2.9, 27.44], [2.07, 4.46, 39.23], [0.0, 0.08, 39.36], [0.0, 4.46, 37.33], [2.06, 0.08, 37.37], [2.07, 4.46, 35.4], [0.0, 0.08, 35.4], [0.0, 4.46, 33.44], [2.07, 0.08, 33.44], [2.07, 4.47, 31.48], [0.0, 0.08, 31.49], [0.0, 4.49, 29.53], [2.07, 0.14, 29.47], [2.07, 1.54, 39.23], [0.0, 3.0, 39.36], [0.0, 1.54, 37.33], [2.06, 3.0, 37.37], [2.07, 1.54, 35.4], [0.0, 3.0, 35.4], [0.0, 1.54, 33.44], [2.07, 3.0, 33.44], [2.07, 1.53, 31.49], [0.0, 3.0, 31.5], [0.0, 1.5, 29.55], [2.07, 2.96, 29.56]], "relaxed_positions_A": [[4.13, 5.75, 7.04], [2.06, 4.3, 7.07], [4.13, 2.81, 6.72], [2.07, 2.92, 8.88], [4.13, 1.41, 8.95], [2.06, 5.84, 9.0], [0.0, 5.83, 11.03], [2.06, 4.37, 11.04], [4.13, 2.91, 10.99], [2.06, 2.92, 13.06], [0.0, 1.46, 13.06], [2.06, 0.0, 13.06], [0.0, 0.0, 15.13], [2.06, 4.38, 15.13], [0.0, 2.92, 15.13], [2.06, 2.92, 17.19], [0.0, 1.46, 17.19], [2.06, 0.0, 17.19], [0.0, 0.0, 19.26], [2.06, 4.38, 19.26], [0.0, 2.92, 19.26], [2.06, 2.92, 21.32], [0.0, 1.46, 21.32], [2.06, 0.0, 21.32], [0.0, 0.01, 23.39], [2.07, 4.39, 23.4], [0.0, 2.94, 23.37], [2.07, 2.93, 25.42], [4.13, 1.47, 25.41], [2.07, 5.85, 25.47], [0.0, 0.05, 27.52], [2.07, 4.43, 27.59], [0.0, 2.91, 27.46], [2.07, 4.44, 39.26], [0.0, 0.06, 39.39], [0.0, 4.44, 37.36], [2.06, 0.06, 37.4], [2.07, 4.44, 35.43], [0.0, 0.06, 35.43], [0.0, 4.44, 33.47], [2.07, 0.06, 33.47], [2.07, 4.44, 31.5], [0.0, 0.06, 31.52], [0.0, 4.46, 29.56], [2.07, 0.11, 29.5], [2.07, 1.52, 39.26], [0.0, 2.98, 39.39], [0.0, 1.52, 37.36], [2.06, 2.98, 37.4], [2.07, 1.52, 35.43], [0.0, 2.98, 35.43], [0.0, 1.52, 33.47], [2.07, 2.98, 33.48], [2.07, 1.52, 31.52], [0.0, 2.97, 31.53], [0.0, 1.49, 29.58], [2.07, 2.94, 29.56]], "largest_force_eV_per_A": 0.008}, "notes_on_the_results": {"warnings": ["The slab of TiCoSb carries a field, by which its levels are put 0.21 eV lower at the interface than in its middle. The values are less sure for that.", "Alone, the slab of TiCoSb has states deep in its gap, as a face that isn't fully reconstructed does. Its bare levels, the dipole and the work may therefore be far from a real surface's, and so may the line-up where the crystals hardly bond."]}, "run_times": ["structure search with the learned potential PET-MAD and D3 (57 atoms): 97 s on 16 vCPUs (AMD EPYC).", "r²SCAN+rVV10 potentials and edges of a bulk crystal in our DFT code (3 atoms): 10 s on 16 vCPUs (Intel Xeon).", "HSE06 band edges of a bulk crystal in our DFT code (3 atoms): 9 s on 16 vCPUs (AMD EPYC).", "r²SCAN+rVV10 relaxation of a slab in our DFT code, 3 runs (24 to 57 atoms): 21 to 119 s each on 16 vCPUs (AMD EPYC).", "r²SCAN+rVV10 single point of a slab in our DFT code, 3 runs (24 to 57 atoms): 21 to 97 s each on 16 vCPUs (AMD EPYC, Intel Xeon)."]}